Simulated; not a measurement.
{"film": "amorphous In–Ga oxide (In:Ga = 1:1)", "defect": "one Cl in place of an O", "series": "Cl atoms in place of O in amorphous In–Ga oxide (In:Ga = 1:1), from site to site", "method": "Plane-wave PAW DFT in our DFT code, at the one k-point (¼, ¼, ¼) and at the film's own fixed lattice. r²SCAN found the structures, with the middle of a smooth cutoff at 330 eV in the searches and then at 540 eV. HSE06, DD-PBE0 and HISS are single points at those structures, at 510 eV. DD-PBE0 has 1/ε∞ = 0.275 of exact exchange, by the film's calculated ε∞, and HISS is a double range-separated hybrid. An even number of electrons was relaxed without spin, and then tested for a lower magnetic state in r²SCAN, but not in the hybrids. \"HSE06, relaxed\" is no single point, but has each structure converged again in HSE06. At each charge DFT relaxed starting structures about the site. Where a first round of those gave a form of the wanted sort, with an even number of electrons, a learned potential proposed more. The lowest form of that sort was taken, which needn't be the lowest in the cell. Where hops were searched, it then settled, step by step, into any lower minimum that it reaches with its charge kept, either over less than 0.2 eV or, if that minimum is no hop away, by a way no higher than its lowest hop. The film wasn't annealed about it. At +1 it's the ion Cl⁻ at the chosen O's site, or within 2.5 Å of it. At −1, r²SCAN searched for a form that traps two further electrons on metals, of which one lies within 4.2 Å of that site or of the ion. Where there is none, or the level (+1/−1) lies over the conduction edge, it's a shallow donor as far as this search shows, and any such trap is at most metastable. Its starts had the ion at or beside its site, so that form and level are for an ion that has had no time to diffuse away. Parting into a neutral vacancy and a distant ion is often lower, and is estimated apart, where both were calculated. That adds the vacancy's formation energy to that of the added ion that is its cell's lowest in r²SCAN, with no interaction or barrier. Charge 0 wasn't searched, since all three traps of one electron that we tested gave it to the band in a larger cell. A hop moves the defect by over 1.5 Å, or changes which anions are bonded to each other. It keeps its charge all the way, and in r²SCAN has a barrier back of at least 0.15 eV. Ways on which the charge leaves for a band weren't aimed at, and don't count. A move of under 2.5 Å counts only if the ion both loses a metal and gains one. Changing places with an O was hardly searched. A hop may only cross the void that it's in, and leaving that can take several times as much, so the lowest doesn't show how mobile it is. Its hops were aimed at places between the film's atoms. Most leave its own site vacant, though an O may move in. Those by way of a second vacancy, which may be far lower, weren't searched. A hop's barrier is r²SCAN's highest saddle over the start, with no zero-point energy or correction for images. Where it has several, those within 0.1 eV of that one were tested too, and some lower ones, as where its prefactor is large. Its rate adds the waiting time over any of them that lengthens the wait by a quarter or more in some method. An untested one may still be the slowest. A rate is along that one way, and counts no time in any minimum but the start. A hop's end may fall further. A single hop may be undone, so these aren't the activation energies of diffusion. Climbing-image nudged elastic bands (NEBs) ran towards the likeliest neighbouring minima. A saddle was sought at each hump, and any that converged was relaxed down both sides, until saddles, or NEBs with no hump, joined the two ends, or a few rounds had run. The lowest hops found are given, with each sort of end in turn. Rates are from harmonic transition-state theory with quantum modes and no thermal expansion, times Skodje and Truhlar's tunnelling factor for a parabolic barrier. A prefactor is one saddle's rate divided by exp(−barrier/kT), so it includes the zero-point energy, which the barrier leaves out. Every method's rate has r²SCAN's prefactor, in which any other mode within 15 cm⁻¹ of zero counts as 15. The modes are the whole cell's, at the lower cutoff. Structures and charges are r²SCAN's. A way that was still unjoined after a few rounds of NEBs was dropped, unless those put it under every joined hop, in which case more were run. In, Ga and Zn count as bonded to O, F or N within 2.65, 2.35 and 2.5 Å, and to Cl within 0.35 more. Two anions are bonded within 2.1 Å, or 2.3 with Cl. A metal's count of O leaves out an added O₂. Its bond to O is broken or made if it passes that length by 0.15 Å on both sides.", "film's_making": "The film is modelled by 8 cubic, periodic and stoichiometric cells of 180 atoms, with no surface and no hydrogen of their own. A learned potential cooled each from a melt, at 10 K/ps from 1,900 to 700 K, at no pressure. r²SCAN relaxed the cells to zero pressure, though a cube keeps a shear stress of about 1 GPa, and aged them: it put a vacancy (neutral, and +2) or a proton at each O, or a hydride beside each metal atom, relaxed, undid that and relaxed again, and kept any form that was over 0.04 eV lower with no O–O or metal–metal bond. A wider search can still find lower ones. A sputtered or ALD film isn't made so, and its structure may differ.", "known_errors": "At 14 sites of seven such defects in two compositions, r²SCAN's search was repeated with about twice the starts and paths. Two, of F and Cl in an O's place, found lower starts and hadn't ended. Of the others' 14 lowest barriers, eight stayed within 0.05 eV, and six fell, by 3 to 23%, so a lower hop is often missed. Converged again in cells four times as large, in r²SCAN at the lower cutoff, 13 barriers moved by 0.06 eV (root mean square; 4% of their mean), and one of them by about 20%. Another, which moves 26 atoms, didn't converge there. At the same structures, 94 r²SCAN barriers, none of them O₂'s, differed in VASP by 0.05 eV (root mean square; 4% of their mean), and the oxide ion's by 9%. Against the RPA at the same structures, 131 barriers of F, Cl, N₂ and the oxide ion differed by 8% in r²SCAN, 4% in HSE06, 5% in DD-PBE0 and 14% in HISS (root mean squares, over their mean of 1.3 eV). These defects' prefactors weren't tested, and nor was the harmonic approximation.", "lab_check": "We know of no measured barrier or rate that is surely this defect's, so these values are unchecked.", "cell": {"atoms": "In36 Ga36 O108", "side_Å": 13.31, "film's_density_g/cm³": 6.02}, "site": "cell 4, site 131 (In2Ga), an O that was chosen at random, apart from its cell's others", "charges": [{"charge": "+1", "start": {"it_is": "a chloride ion", "its_anions": [{"atom": "Cl", "its_metals_(and_how_many_O_each_has)": "In at 2.50 Å (5 O), In at 2.55 Å (5 O)", "Bader_charge_e": -0.64}]}, "search": "54 relaxations at neighbouring places, 40 NEBs and 37 saddles, some of which may be the same", "hops": [{"hop": "Cl moves to another place", "its_move_Å": 1.65, "its_metals": {"kept": "In", "lost": "In", "gained": "In"}, "from_its_site_at_the_start_and_the_end_Å": [1.4, 2.8], "an_O_ends_within_1_Å_of_where_it_was": false, "saddles_on_the_way": 4, "film's_change": {"furthest_move": "Cl by 1.65 Å", "move_over_0.5_Å": "1 Cl, 8 O, 2 Ga and 2 In", "bonds_broken": "3 In–O and 2 Ga–O", "bonds_made": "6 In–O and 1 Ga–O"}, "saddle": {"its_unstable_mode_moves_most": "O", "its_anions": [{"atom": "Cl", "its_metals_(and_how_many_O_each_has)": "In at 2.61 Å (5 O), In at 2.75 Å (5 O), In at 2.80 Å (4 O)", "Bader_charge_e": -0.68}], "moving_O's_metals": "Ga at 1.75 Å (4 O), In at 2.13 Å (5 O)", "atoms_within_3.5_Å_of_the_moving_O_xyz": "O 0.00 0.00 0.00; Ga 0.54 -0.55 -1.58; In 1.25 -0.25 1.71; Ga -1.41 2.36 -0.25; In -1.22 -2.40 0.77; O 0.16 1.35 2.47; O -2.48 -1.28 -0.48; O -2.42 1.44 0.98; O -0.52 -1.44 2.58; O -0.49 -0.17 -3.04; O 3.07 -0.09 0.64; Cl 1.52 -2.67 0.77; O 2.18 -0.57 -2.32; In -1.63 0.39 2.93; O 0.23 3.37 -0.12"}, "end": {"it_is": "a chloride ion", "its_anions": [{"atom": "Cl", "its_metals_(and_how_many_O_each_has)": "In at 2.62 Å (5 O), In at 2.70 Å (5 O)", "Bader_charge_e": -0.7}]}, "end_over_the_start_eV": {"r²SCAN": 1.02, "HSE06": 1.0, "DD-PBE0": 1.0, "HISS": 1.06, "HSE06, relaxed": 1.02}, "barrier_eV": {"r²SCAN": 1.48, "HSE06": 1.47, "DD-PBE0": 1.48, "HISS": 1.56, "HSE06, relaxed": 1.49}, "barrier's_range_across_methods": {"eV": 0.1, "percent_of_their_mean": 7}, "notes": ["It has no rates, as the start or the saddle has another imaginary mode, or the saddle none.", "Much of the cell rearranges on the way, so its barrier and prefactor may depend strongly on the cell's size."]}], "barriers_of_the_other_hops_that_were_found,_in_r²SCAN_at_the_lower_cutoff_eV": [3.61], "notes": ["While its hops were searched, it settled 0.68 eV under the first search's lowest form, in r²SCAN, and they start from there."]}], "note_on_the_runs": "A run of rough relaxations has up to four, with the time of all and the steps of the longest.", "run_times": ["rough r²SCAN relaxations of a search, in our DFT code, 15 runs (180 atoms): 658 to 2,130 s each on 4 vCPUs (AMD EPYC, Intel Xeon).", "rough r²SCAN bands, with their saddles and descents, in our DFT code, 40 runs (180 atoms): 277 to 6,236 s each on 4 vCPUs (AMD EPYC, AMD EPYC 9755, Intel Xeon).", "r²SCAN saddle search and single point, in our DFT code (180 atoms): 251 s on 8 vCPUs (AMD EPYC).", "single points in HSE06, DD-PBE0, HISS, with the search for lower states, in our DFT code, 2 runs (180 atoms): 42 s each on one H100.", "HSE06 saddle search and single point, in our DFT code (180 atoms): 32 s on one H100.", "r²SCAN relaxation and single point, in our DFT code (180 atoms): 642 s on 8 vCPUs (Intel Xeon).", "HSE06 relaxation and single point, in our DFT code (180 atoms): 22 s on one H100.", "the whole cell's rough r²SCAN force constants, by finite differences, in our DFT code, 2 runs (180 atoms): 203 to 242 s each on one H100."]}